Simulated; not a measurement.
{"material": "I-42d AgGaSe₂(101) on F-43m AgI(110)", "family": "junctions of semiconductors and insulators", "design": {"substrate": "AgI", "film": "AgGaSe2", "fit": 1}, "method": "One abrupt interface between two stoichiometric slabs in vacuum, at 0 K, with the film strained to the substrate. Indices are on the axes of each space group's standard setting. Each crystal was relaxed beforehand in r²SCAN+rVV10 in VASP. The learned potential PET-MAD ranked its faces and endings, and with D3 chose the arrangement, and but for magnetic metals and some other magnets set the film's thinning and inner displacements and each slab's far face, which DFT holds as they are. r²SCAN+rVV10 in our DFT code (PAW, 480 eV, dipole correction) relaxed up to 6 Å on each side of the interface, and the same atoms of each slab alone, for up to three pairs of endings. The values are those of the pair with the highest work of separation less the cost of its two cuts, which is the potential's less what the bare slabs gain in DFT. Band edges are those of the unstrained bulk crystals in HSE06, plus any spin–orbit shift from r²SCAN in VASP, lined up by the atoms' potentials in each slab's middle, and followed to the interface along any field there.", "check_against_measurements": {"summary": "The valence offsets were compared with published measurements on 103 pairs, whatever face was measured, and the conduction offsets on 40, many of them derived from measured gaps. They were 0.91 and 0.93 eV off (root mean square). Half of the valence offsets were within 0.38 eV, but 19 missed by over 1 eV, and the worst by 3.9 eV. Sorted afterwards, those with a face that is said to be made neutral by a partly filled plane, or with a warning of a field, did no better than predicting no change, and those with a gap of over 6 eV were about 1.2 eV off. The work and the dipole are unchecked. About a fifth of the library was added after this comparison: most of its magnets, ordered alloys and semimetals, every crystal of over 24 atoms, and those with Pr, Nd or a noble gas.", "properties": {"valence offset": {"bar": "missed, with a mean error in a change of 0.92 eV, against a bar of 0.35 and 1.76 for predicting no change", "least_change_taken_as_resolved": "0.95 eV"}, "conduction offset": {"bar": "missed, with a mean error in a change of 0.70 eV, against a bar of 0.35 and 1.42 for predicting no change", "least_change_taken_as_resolved": "0.95 eV"}}}, "known_limit": "Our DFT code often warns that a k-mesh, which is shifted off Γ, lacks the crystal's symmetry. For 107 bulk crystals with that warning, the HSE06 gaps were within 0.1 eV of VASP's. Its effect on the slabs is untested.", "warnings": ["Nothing tests how far the two crystals would react in time, or whether this interface could be grown. Other faces, endings or oxygen contents can give very different values."], "caution": "Some of these results are doubtful; see the notes after them.", "substrate": {"formula": "AgI", "space_group": "F-43m", "lattice_lengths_A": [6.512, 6.512, 6.512], "face": "(110)", "cells_in_the_ending": 1, "outer_planes_before_relaxing": "AgI, AgI at 2.3 Å", "on_the_relaxed_bare_face": "each element's outermost atom lies at a depth of 0.0 Å for I and 1.3 Å for Ag", "hse06_gap_eV": 2.28, "r2scan_rvv10_gap_without_spin_orbit_coupling_eV": 1.75, "spin_orbit_coupling_included": true, "bare_ionisation_energy_eV": 6.19, "bare_electron_affinity_eV": 3.91}, "film": {"formula": "AgGaSe2", "space_group": "I-42d", "lattice_lengths_A": [5.982, 5.982, 10.955], "face": "(101)", "cells_in_the_ending": 1, "outer_planes_before_relaxing": "Ag, Se at 0.7 Å, Ag at 1.3 Å, Se at 2.1 Å", "on_the_relaxed_bare_face": "each element's outermost atom lies at a depth of 0.0 Å for Se, 0.5 Å for Ag and 2.1 Å for Ga", "note": "The lattice lengths are the unstrained crystal's, and the bare levels the strained film's.", "hse06_gap_eV": 1.39, "r2scan_rvv10_gap_without_spin_orbit_coupling_eV": 0.83, "spin_orbit_coupling_included": true, "bare_ionisation_energy_eV": 5.83, "bare_electron_affinity_eV": 4.45}, "fit": "3 cells of AgGaSe₂(101) on 4 of AgI(110), with [1-3-1] along [1-1-1], in 120.0 Å² and 184 atoms; the film is strained by +4.3% and +2.6% in the plane and −3.6% along its normal", "values": {"valence_offset_eV": -0.14, "conduction_offset_eV": -1.02, "work_of_separation_J_per_m2": 0.4, "shortest_distance_across_A": 2.65, "interface_dipole_eV": -0.49, "alignment": "between types I and II, as the two valence edges are nearly level"}, "standard_errors": {"valence_offset_eV": 0.04, "conduction_offset_eV": 0.04, "interface_dipole_eV": 0.07, "shortest_distance_across_A": 0.05}, "definitions": {"valence_offset_eV": "The film's valence edge less the substrate's.", "conduction_offset_eV": "The film's conduction edge less the substrate's.", "work_of_separation_J_per_m2": "The energy to part the interface into two relaxed slabs, with the film still strained.", "shortest_distance_across_A": "The shortest distance between an atom of the substrate and one of the film.", "interface_dipole_eV": "How far joining raises the film's levels against the substrate's, from where a common vacuum level puts them.", "standard_errors": "Rough allowances for tied endings, a field in a slab, charge in r²SCAN's bands or a semimetal's gap on the k-mesh. They aren't statistical, and leave out the method's own error."}, "search": ["the learned potential PET-MAD, with D3's dispersion, relaxed 32 placings of 2 pairs of endings, and has a work of separation of 0.41 J/m² for this one", "AgI ends, before relaxing and in one cell of its face, in AgI, AgI at 2.3 Å", "AgGaSe₂ ends, before relaxing and in one cell of its face, in Ag, Se at 0.7 Å, Ag at 1.3 Å, Se at 2.1 Å"], "other_endings": ["in the same DFT with AgGaSe₂ ending in Se, Ga at 0.5 Å, Se at 1.2 Å, Ga at 1.8 Å, which ranks 0.01 J/m² behind: valence offset −0.21 eV, conduction offset −1.10 eV, dipole −0.35 eV and work of separation 0.40 J/m², with a bare ionisation energy of 6.05 eV for AgGaSe₂ and Se–Ag nearest across (its joined cell's furthest atom, of Ag, moved 1.82 Å; less sure, for a rearranged joined cell and a rearranged bare slab)", "another pair of endings ties with the first, in this ranking or in the potential's alone, so its values could have come first"], "bonding": "shortest distance across 2.65 Å (Se–Ag, the film's atom first); contacts within 1.17 times their covalent radii and 0.7 Å of both atoms' shortest: Se–Ag 2.5 per nm² at 2.65–2.84 Å, Ag–Ag 3.3 per nm² at 2.76–3.05 Å, Ag–I 2.5 per nm² at 2.96–3.10 Å", "structure": {"cell_A": [[9.21, 6.512, 0.0], [-9.21, 6.512, 0.0], [0.0, 0.0, 56.0]], "symbols": "Ag I Ag I Ag I Ag I Ag I Ag I Ag I Ag I Ag I Ag I Ag I Ag I Ag I Ag I Ag I Ag I Ag I Ag I Ag I Ag I Ag I Ag I Ag I Ag I Ag I Ag I Ag I Ag I Ag I Ag I Ag I Ag I Se Ga Se Ga Se Ag Se Ag Se Ga Se Ga Se Ag Se Ag Se Ga Se Ga Se Ag Se Ag Se Ga Se Ga Se Ag Se Ag Se Ga Se Ga Se Ag Se Ag Se Ga Se Ga Se Ag Se Ag Se Ga Se Ga Se Ag Se Ag Se Ga Se Ga Se Ag Se Ag Se Ga Se Ga Se Ag Se Ag Se Ga Se Ga Se Ag Se Ag Se Ga Se Ga Se Ag Se Ag Se Ga Se Ga Se Ag Se Ag Se Ga Se Ga Se Ag Se Ag Se Ga Se Ga Se Ag Se Ag Se Ga Se Ga Se Ag Se Ag", "substrate_atoms": 64, "positions_from_the_learned_potential_A": [[-2.74, 9.07, 8.31], [-5.0, 8.23, 6.98], [-4.33, 6.71, 9.21], [7.09, 5.03, 9.49], [-2.3, 9.77, 11.68], [-4.6, 8.14, 11.68], [-4.6, 6.51, 13.99], [6.91, 4.88, 13.99], [-2.3, 9.77, 16.29], [-4.6, 8.14, 16.29], [-4.6, 6.51, 18.59], [-2.3, 11.4, 18.59], [-2.44, 9.81, 20.97], [-4.58, 7.94, 21.11], [-4.54, 5.74, 22.94], [6.98, 5.22, 22.97], [1.87, 2.56, 8.31], [-0.4, 1.72, 6.98], [0.27, 0.2, 9.21], [2.48, 5.03, 9.49], [2.3, 3.26, 11.68], [0.0, 1.63, 11.68], [0.0, 0.0, 13.99], [2.3, 4.88, 13.99], [2.3, 3.26, 16.29], [0.0, 1.63, 16.29], [0.0, 0.0, 18.59], [2.3, 4.88, 18.59], [2.47, 3.23, 20.9], [0.03, 1.81, 20.74], [0.24, 0.17, 23.0], [2.31, 5.1, 23.0], [1.87, 9.07, 8.31], [-0.4, 8.23, 6.98], [0.27, 6.71, 9.21], [-6.73, 5.03, 9.49], [2.3, 9.77, 11.68], [-0.0, 8.14, 11.68], [0.0, 6.51, 13.99], [2.3, 11.4, 13.99], [2.3, 9.77, 16.29], [-0.0, 8.14, 16.29], [0.0, 6.51, 18.59], [2.3, 11.4, 18.59], [2.13, 9.59, 20.76], [-0.18, 8.05, 20.95], [-0.05, 6.66, 23.48], [2.14, 11.14, 23.16], [-2.74, 2.56, 8.31], [4.21, 8.23, 6.98], [4.88, 6.71, 9.21], [-2.12, 5.03, 9.49], [-2.3, 3.26, 11.68], [4.6, 8.14, 11.68], [4.6, 6.51, 13.99], [-2.3, 4.88, 13.99], [-2.3, 3.26, 16.29], [4.6, 8.14, 16.29], [4.6, 6.51, 18.59], [-2.3, 4.88, 18.59], [-2.35, 3.38, 20.99], [4.59, 8.25, 20.8], [4.64, 6.71, 23.27], [-2.09, 4.57, 23.51], [3.89, 5.83, 49.02], [2.77, 4.12, 47.9], [-2.44, 1.94, 48.18], [5.46, 6.57, 47.38], [0.74, 4.58, 46.75], [2.33, 8.92, 46.19], [4.11, 7.1, 45.42], [2.45, 5.14, 44.75], [-2.23, 3.03, 44.04], [5.47, 7.68, 43.51], [0.6, 5.67, 42.89], [2.4, 10.17, 42.29], [3.91, 8.31, 41.75], [2.48, 6.18, 41.06], [4.09, 4.17, 40.37], [5.54, 8.69, 39.67], [0.84, 6.55, 38.98], [5.47, 4.69, 38.45], [3.67, 9.19, 37.83], [2.4, 7.18, 37.23], [3.91, 5.32, 36.69], [-3.66, 3.19, 36.0], [7.16, 7.69, 35.3], [5.54, 5.7, 34.61], [3.91, 10.08, 33.92], [2.4, 8.21, 33.39], [3.67, 6.2, 32.77], [2.4, 4.19, 32.17], [-2.23, 2.33, 31.63], [5.55, 6.71, 30.94], [1.02, 4.7, 30.24], [2.39, 9.31, 29.53], [3.84, 7.2, 28.93], [2.38, 5.33, 28.34], [-2.47, 3.36, 27.74], [5.34, 7.91, 27.17], [0.71, 5.95, 26.66], [-0.51, 3.58, 26.0], [4.51, 8.63, 25.07], [2.44, 7.18, 25.23], [0.82, 12.34, 49.02], [-0.3, 10.63, 47.9], [-5.51, 8.45, 48.18], [-6.82, 6.57, 47.38], [-2.33, 11.09, 46.75], [-0.74, 2.41, 46.19], [-8.17, 7.1, 45.42], [-0.62, 11.65, 44.75], [3.91, 3.03, 44.04], [-6.81, 7.68, 43.51], [6.74, 5.67, 42.89], [-0.67, 3.66, 42.29], [0.84, 1.8, 41.75], [8.62, 6.18, 41.06], [1.02, 10.68, 40.37], [2.47, 2.17, 39.67], [6.98, 6.55, 38.98], [2.4, 11.2, 38.45], [0.6, 2.68, 37.83], [-0.67, 0.67, 37.23], [0.84, 11.83, 36.69], [2.48, 3.19, 36.0], [-5.12, 7.69, 35.3], [-6.74, 5.7, 34.61], [0.84, 3.56, 33.92], [-0.67, 1.7, 33.39], [-8.61, 6.2, 32.77], [-0.67, 10.7, 32.17], [-5.3, 8.84, 31.63], [-6.73, 6.71, 30.94], [-2.05, 11.21, 30.24], [-0.63, 2.76, 29.54], [0.85, 0.68, 28.86], [-0.69, 11.87, 28.38], [3.62, 3.35, 27.56], [-6.94, 7.85, 26.98], [6.76, 5.91, 26.77], [-3.42, 9.97, 26.08], [1.27, 1.98, 24.89], [-0.74, 0.7, 25.55], [-2.25, 5.83, 49.02], [-3.37, 4.12, 47.9], [0.63, 8.45, 48.18], [-0.68, 6.57, 47.38], [-5.4, 4.58, 46.75], [-3.81, 8.92, 46.19], [-2.03, 7.1, 45.42], [-3.69, 5.14, 44.75], [0.84, 9.55, 44.04], [-0.67, 7.68, 43.51], [-5.54, 5.67, 42.89], [-3.74, 10.17, 42.29], [-2.23, 8.31, 41.75], [-3.66, 6.18, 41.06], [-2.05, 4.17, 40.37], [-0.6, 8.69, 39.67], [-5.3, 6.55, 38.98], [-0.67, 4.69, 38.45], [-2.47, 9.19, 37.83], [-3.74, 7.18, 37.23], [-2.23, 5.32, 36.69], [-0.59, 9.7, 36.0], [1.02, 7.69, 35.3], [-0.6, 5.7, 34.61], [-2.23, 10.08, 33.92], [-3.74, 8.21, 33.39], [-2.47, 6.2, 32.77], [-3.74, 4.19, 32.17], [0.84, 8.84, 31.63], [-0.59, 6.71, 30.94], [-5.12, 4.7, 30.24], [-3.81, 9.34, 29.45], [-2.27, 7.23, 28.9], [-3.76, 5.36, 28.35], [0.58, 9.88, 27.7], [-0.76, 7.89, 27.11], [-5.41, 5.93, 26.6], [2.46, 10.07, 25.92], [-1.56, 8.48, 24.93], [-3.6, 7.09, 25.33]], "relaxed_positions_A": [[-2.74, 9.07, 8.31], [-5.0, 8.23, 6.98], [-4.33, 6.71, 9.21], [7.09, 5.03, 9.49], [-2.3, 9.77, 11.68], [-4.6, 8.14, 11.68], [-4.6, 6.51, 13.99], [6.91, 4.88, 13.99], [-2.3, 9.77, 16.29], [-4.6, 8.14, 16.29], [-4.6, 6.51, 18.59], [-2.3, 11.4, 18.59], [-2.42, 9.83, 20.96], [-4.57, 7.96, 21.12], [-4.54, 5.73, 22.88], [6.95, 5.21, 23.02], [1.87, 2.56, 8.31], [-0.4, 1.72, 6.98], [0.27, 0.2, 9.21], [2.48, 5.03, 9.49], [2.3, 3.26, 11.68], [0.0, 1.63, 11.68], [0.0, 0.0, 13.99], [2.3, 4.88, 13.99], [2.3, 3.26, 16.29], [0.0, 1.63, 16.29], [0.0, 0.0, 18.59], [2.3, 4.88, 18.59], [2.47, 3.21, 20.87], [0.03, 1.79, 20.76], [0.24, 0.15, 23.0], [2.28, 5.09, 22.98], [1.87, 9.07, 8.31], [-0.4, 8.23, 6.98], [0.27, 6.71, 9.21], [-6.73, 5.03, 9.49], [2.3, 9.77, 11.68], [0.0, 8.14, 11.68], [0.0, 6.51, 13.99], [2.3, 11.4, 13.99], [2.3, 9.77, 16.29], [0.0, 8.14, 16.29], [0.0, 6.51, 18.59], [2.3, 11.4, 18.59], [2.15, 9.58, 20.74], [-0.18, 8.07, 20.94], [-0.05, 6.69, 23.47], [2.15, 11.12, 23.16], [-2.74, 2.56, 8.31], [4.21, 8.23, 6.98], [4.88, 6.71, 9.21], [-2.12, 5.03, 9.49], [-2.3, 3.26, 11.68], [4.6, 8.14, 11.68], [4.6, 6.51, 13.99], [-2.3, 4.88, 13.99], [-2.3, 3.26, 16.29], [4.6, 8.14, 16.29], [4.6, 6.51, 18.59], [-2.3, 4.88, 18.59], [-2.35, 3.38, 20.98], [4.6, 8.23, 20.82], [4.61, 6.7, 23.28], [-2.09, 4.59, 23.5], [3.91, 5.81, 49.03], [2.79, 4.09, 47.91], [-2.42, 1.92, 48.19], [5.48, 6.54, 47.39], [0.76, 4.56, 46.76], [2.35, 8.9, 46.2], [4.13, 7.08, 45.43], [2.47, 5.12, 44.76], [-2.21, 3.01, 44.05], [5.49, 7.66, 43.52], [0.62, 5.65, 42.9], [2.42, 10.15, 42.3], [3.93, 8.29, 41.76], [2.5, 6.15, 41.07], [4.11, 4.15, 40.38], [5.56, 8.66, 39.68], [0.86, 6.53, 38.99], [5.49, 4.66, 38.46], [3.69, 9.17, 37.84], [2.42, 7.16, 37.24], [3.93, 5.3, 36.7], [-3.64, 3.16, 36.01], [7.18, 7.67, 35.32], [5.56, 5.67, 34.62], [3.93, 10.05, 33.93], [2.42, 8.19, 33.4], [3.69, 6.18, 32.78], [2.42, 4.17, 32.18], [-2.21, 2.3, 31.64], [5.57, 6.68, 30.95], [1.04, 4.68, 30.25], [2.39, 9.31, 29.51], [3.85, 7.19, 28.95], [2.39, 5.32, 28.34], [-2.47, 3.36, 27.74], [5.34, 7.9, 27.18], [0.73, 5.95, 26.67], [-0.51, 3.6, 25.97], [4.51, 8.63, 25.09], [2.42, 7.19, 25.2], [0.84, 12.32, 49.03], [-0.28, 10.61, 47.91], [-5.49, 8.43, 48.19], [-6.8, 6.54, 47.39], [-2.31, 11.07, 46.76], [-0.72, 2.39, 46.2], [-8.15, 7.08, 45.43], [-0.6, 11.63, 44.76], [3.93, 3.01, 44.05], [-6.79, 7.66, 43.52], [6.76, 5.65, 42.9], [-0.65, 3.64, 42.3], [0.86, 1.77, 41.76], [8.64, 6.15, 41.07], [1.04, 10.66, 40.38], [2.49, 2.15, 39.68], [7.0, 6.53, 38.99], [2.42, 11.18, 38.46], [0.62, 2.66, 37.84], [-0.65, 0.65, 37.24], [0.86, 11.81, 36.7], [2.5, 3.16, 36.01], [-5.1, 7.67, 35.32], [-6.72, 5.67, 34.62], [0.86, 3.54, 33.93], [-0.65, 1.67, 33.4], [-8.59, 6.18, 32.78], [-0.65, 10.68, 32.18], [-5.28, 8.82, 31.64], [-6.71, 6.68, 30.95], [-2.03, 11.19, 30.25], [-0.63, 2.75, 29.53], [0.86, 0.67, 28.88], [-0.68, 11.86, 28.38], [3.64, 3.35, 27.55], [-6.94, 7.84, 26.98], [6.77, 5.92, 26.79], [-3.44, 10.0, 26.0], [1.28, 1.98, 24.91], [-0.78, 0.71, 25.5], [-2.23, 5.81, 49.03], [-3.35, 4.09, 47.91], [0.65, 8.43, 48.19], [-0.66, 6.54, 47.39], [-5.38, 4.56, 46.76], [-3.79, 8.9, 46.2], [-2.01, 7.08, 45.43], [-3.67, 5.12, 44.76], [0.86, 9.52, 44.05], [-0.65, 7.66, 43.52], [-5.52, 5.65, 42.9], [-3.72, 10.15, 42.3], [-2.21, 8.29, 41.76], [-3.64, 6.15, 41.07], [-2.03, 4.15, 40.38], [-0.58, 8.66, 39.68], [-5.28, 6.53, 38.99], [-0.65, 4.66, 38.46], [-2.45, 9.17, 37.84], [-3.72, 7.16, 37.24], [-2.21, 5.3, 36.7], [-0.57, 9.68, 36.01], [1.04, 7.67, 35.32], [-0.58, 5.67, 34.62], [-2.21, 10.05, 33.93], [-3.72, 8.19, 33.4], [-2.45, 6.18, 32.78], [-3.72, 4.17, 32.18], [0.86, 8.82, 31.64], [-0.57, 6.68, 30.95], [-5.1, 4.68, 30.25], [-3.81, 9.33, 29.44], [-2.26, 7.22, 28.91], [-3.76, 5.35, 28.35], [0.58, 9.88, 27.69], [-0.76, 7.87, 27.11], [-5.4, 5.93, 26.6], [2.45, 10.07, 25.91], [-1.55, 8.48, 24.95], [-3.61, 7.1, 25.29]], "largest_force_eV_per_A": 0.036}, "notes_on_the_results": {"warnings": ["The joined cell has rearranged, moving an atom of Ag in AgGaSe₂ by 1.4 Å, and another search could end elsewhere.", "Alone, the slab of AgI has rearranged, moving an atom of Ag by 1.5 Å. Its bare levels are that slab's, and the work is measured against it.", "Alone, the slab of AgGaSe₂ has rearranged, moving an atom of Ag by 1.3 Å, much as in the joined cell. Its bare levels are that slab's, and the work is measured against it."]}, "run_times": ["structure search with the learned potential PET-MAD and D3 (184 atoms): 235 s on 16 vCPUs (AMD EPYC).", "r²SCAN+rVV10 potentials and edges of a bulk crystal in our DFT code, 2 runs (2 to 8 atoms): 6 to 7 s each on 16 vCPUs (AMD EPYC, Intel Xeon).", "HSE06 band edges of a bulk crystal in our DFT code, 2 runs (2 to 8 atoms): 8 to 15 s each on 16 vCPUs (AMD EPYC).", "r²SCAN+rVV10 relaxation of a slab in our DFT code, 5 runs (64 to 184 atoms): 56 to 895 s each on 16 vCPUs (Intel Xeon).", "r²SCAN+rVV10 single point of a slab in our DFT code, 5 runs (64 to 184 atoms): 47 to 392 s each on 16 vCPUs (Intel Xeon)."]}